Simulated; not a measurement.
{"reaction": "Ta(CH3)3Cl2 + SiH3N(CH3)2 → Ta(N(CH3)2)(CH3)3Cl + SiH3Cl", "what": "Exchange of ligands in the gas: Cl on Ta changes places with N(CH3)2 on the Si of SiH3N(CH3)2.", "about": "One reaction of two uncharged molecules in the gas. The first is a precursor for atomic layer or chemical vapour deposition, a fragment of one or the product of its earlier exchanges, and the other a co-reactant, etchant, by-product or radical that it may meet. Such reactions run where doses overlap, and are only analogues of those on a surface. The reaction was listed by rule, so the same pair may react faster in another way, and its molecules may never have been made. Each is taken as a monomer, though some, such as BH3 and many of Al's, dimerise. Formulas show which atoms are joined, and no multiple bonds.", "method": {"program": "PySCF 2.15.1, in Gaussian basis sets with density fitting. Elements beyond Kr have scalar-relativistic core potentials, and lighter ones no relativity.", "search": "The learned potential OrbMol-v2 searched each molecule's shapes, conformers and spins. It sought the path from random guesses with the bonds half made, and by drawing the free molecules together, and followed each saddle down on both sides. Isomers of one complex are taken to interconvert freely.", "structures": "The lowest few forms of each molecule and the lowest path's saddles were relaxed in ωB97X-D3(BJ), in def2-TZVP with def2-SVP on C and H. So were that path's intermediates, and the reactants' complex and the deepest one where the potential binds them by over 34 kJ/mol, in one whole spin. That functional also gave the harmonic vibrations (by finite differences), the dipoles, the Mayer bond orders and the Hirshfeld charges, whose free atoms are spherical, spin-restricted Hartree–Fock ones.", "energies": "Single points on those structures in def2-TZVPD, with no counterpoise correction. ωB97M-V is the main method, and each molecule has the spin that is lowest in it. Open shells are unrestricted, and so is a singlet saddle, pair's complex or molecule with a partly filled d shell, where ωB97X-D3(BJ) finds that lower. Those states were tested for stability only in that functional, from which the others start. The d⁰ molecules of Cr, Ru and Os were tested too, unless a doubt says otherwise, but are taken as open shells only where all four functionals prefer that by 8 kJ/mol or more, since exact exchange favours it. Other singlet molecules are restricted and untested. r²SCAN has no exact exchange, and usually puts barriers too low. Spin–orbit coupling is left out, but for the levels of free O, OH and halogen atoms, which are from separate first-order PBE0 runs in our DFT code.", "CCSD(T)": "On restricted Hartree–Fock orbitals with a frozen core, in def2-TZVPP, plus MP2's change on going to def2-QZVPP. It isn't extrapolated to a complete basis. Transition metals' outer s and p shells, and the d shells of Ga to Br and In to I, are correlated in these valence bases with no counterpoise correction, which overbinds their saddles and complexes (by up to 26 kJ/mol, or 39%, in a few tests in MP2).", "thermal_terms": "Ideal gases at 1 bar, of rigid rotors with unscaled harmonic vibrations, each in one conformer. The entropy of modes under about 100 cm⁻¹ is damped by Grimme's formula. All the methods share these terms.", "rates": "Transition-state theory from the free reactants over each saddle, with Eckart's tunnelling. That is in series with their meeting, as hard spheres 5 Å across, and with the products' parting, by detailed balance with such a meeting (or for a single product, with its falling apart at kT/h). They're forward rates, in the limit of high pressure, with any complex in a steady state. An error of 10 kJ/mol changes one eightfold at 300 °C. The shared entropies' error can be tenfold too, and isn't in the spread."}, "known_errors": ["Against measurements on small molecules, ωB97M-V missed three of our five marks. Its reaction enthalpies are off by 7 kJ/mol on average (8%) in 27 cases with no transition metal, which passed, and by 20 (24%) in 14 with one, which missed. Its 16 rates of abstraction are off threefold on average, which passed. Its 12 other rates are off twentyfold, and their changes between like cases by 106%, which missed. The worst are its only two of transition metals: Ti(NMe2)4 with NH3 is ten million times too slow, for no known reason, and Fe(CO)4 with H2, which changes spin, 20,000 times too fast. Its 20 activation energies are off by 7 kJ/mol (42%), which missed. In that order CCSD(T), which lacks that Ti case, is off by 6%, 16%, elevenfold, eightfold and 21%. Four more cases have no calculated rate. Nearly all the rates are of silanes and germanes, and none is of Mo, W, Ru, Rh or Ir, nor of an exchange between centres, a silylation, an addition to an oxo or a transfer of O.", "In 47 random cases with a rate, most of them small, a separate search from other random starts gave one over ten times higher in 1 (2%), by 300,000 times, and over ten times lower in 2.", "DFT refines only the potential's lowest saddle for a stage, unless that fails. "], "molecules": {"Ta(CH3)3Cl2": {"spin": "singlet", "reacting_bonds": ["Ta–Cl 2.33 Å, order 1.11"], "charges_e": ["Ta +0.68"], "dipole_D": 0.05, "symmetry_number": 6}, "SiH3N(CH3)2": {"spin": "singlet", "reacting_bonds": ["Si–N 1.72 Å, order 1.11"], "charges_e": ["Si +0.34"], "dipole_D": 1.06, "symmetry_number": 1}, "Ta(N(CH3)2)(CH3)3Cl": {"spin": "singlet", "reacting_bonds": ["Ta–N 1.93 Å, order 1.25"], "charges_e": ["Ta +0.68"], "dipole_D": 3.9, "symmetry_number": 1}, "SiH3Cl": {"spin": "singlet", "reacting_bonds": ["Si–Cl 2.05 Å, order 1.13"], "charges_e": ["Si +0.34"], "dipole_D": 1.34, "symmetry_number": 3}}, "reaction_enthalpy_at_298_K_kJ_mol": {"ωB97M-V": 21.3, "PW6B95-D3(BJ)": 23.4, "PBE0-D3(BJ)": 20.8, "r²SCAN-D4": 22.5, "CCSD(T)": 14.1, "range": "9.3 kJ/mol, 46% of their mean size", "signs": "agree"}, "of_which_zero_point_kJ_mol": 0.3, "reaction_entropy_at_298_K_J_mol_K": -10.2, "ωB97M-V_reaction_free_energy_at_1_bar_kJ_mol": {"100 °C": 24.9, "200 °C": 25.7, "300 °C": 26.5, "400 °C": 27.2}, "paths": [{"whole_spin": "singlet", "tries": 128, "path": "The lowest found. A lower one may exist.", "stages": [{"imaginary_mode_cm-1": "117i", "enthalpy_over_the_free_reactants_at_298_K_kJ_mol": {"ωB97M-V": 65.1, "PW6B95-D3(BJ)": 61.8, "PBE0-D3(BJ)": 67.7, "r²SCAN-D4": 72.7, "range": "10.9 kJ/mol, 16% of their mean size", "signs": "agree"}, "of_which_zero_point_kJ_mol": 12.5, "entropy_at_298_K_J_mol_K": -220.9, "parting": ["Ta–Cl 2.79 Å, order 0.32", "Si–N 2.29 Å, order 0.34"], "forming": ["Ta–N 2.12 Å, order 0.72", "Si–Cl 2.14 Å, order 0.89"], "charge_on_the_first_reactants_atoms_e": 0.0, "structure_Å": "Ta 0.00 0.00 0.00; C 1.67 -0.12 1.37; H 2.65 0.17 0.96; H 1.74 -1.16 1.73; H 1.46 0.51 2.25; C -0.68 2.04 -0.02; H -0.21 2.64 -0.82; H -1.77 2.14 -0.11; H -0.38 2.45 0.96; C -0.95 -1.87 -0.52; H -2.05 -1.80 -0.49; H -0.65 -2.27 -1.50; H -0.63 -2.58 0.26; Cl -1.08 0.47 -2.53; Cl -1.27 -0.28 1.97; C 2.42 -1.41 -1.36; H 3.18 -1.22 -0.58; H 1.89 -2.34 -1.10; H 2.95 -1.58 -2.32; N 1.48 -0.30 -1.49; C 2.21 0.96 -1.69; H 2.94 0.85 -2.51; H 1.52 1.77 -1.98; H 2.76 1.27 -0.79; Si 0.44 -0.68 -3.50; H 0.59 -2.09 -3.10; H 1.64 0.04 -3.97; H -0.36 -0.79 -4.76"}], "lowest_complexes_found": [{"what": "the reactants' complex", "enthalpy_over_the_free_reactants_at_298_K_kJ_mol": {"ωB97M-V": -24.4, "PW6B95-D3(BJ)": -21.5, "PBE0-D3(BJ)": -10.9, "r²SCAN-D4": -8.1, "range": "16.3 kJ/mol, 100% of their mean size", "signs": "agree"}, "entropy_at_298_K_J_mol_K": -210.4, "parting": ["Ta–Cl 2.35 Å, order 1.10", "Si–N 1.78 Å, order 0.92"], "forming": ["Ta–N 2.66 Å, order 0.22", "Si–Cl 3.54 Å, order 0.02"], "charge_on_the_first_reactants_atoms_e": -0.13}]}], "rates": {"°C": [100, 200, 300, 400], "log10_rate_constant_cm3_per_molecule_and_s": {"ωB97M-V": [-27.0, -24.7, -23.2, -22.1], "PW6B95-D3(BJ)": [-26.5, -24.3, -22.9, -21.8], "PBE0-D3(BJ)": [-27.3, -25.0, -23.4, -22.3], "r²SCAN-D4": [-28.0, -25.5, -23.9, -22.7], "range": [1.5, 1.2, 1.0, 0.9]}, "ωB97M-V_log10_chance_per_collision": [-17.4, -15.2, -13.7, -12.7], "ωB97M-V_limited_at_300_°C_by": "a saddle", "ωB97M-V_tunnelling_factor_at_the_highest_saddle": [1.0, 1.0, 1.0, 1.0]}, "run_times": ["search over shapes, conformers and spins, with the learned potential OrbMol-v2, 4 runs (5 to 23 atoms): 12 to 99 s each on 4 vCPUs (AMD EPYC).", "ωB97X-D3(BJ) relaxations and vibrations, and single points in four functionals, in PySCF, 2 runs (15 to 23 atoms): 556 to 2,944 s each on 8 vCPUs (AMD EPYC).", "ωB97X-D3(BJ) relaxations and vibrations, and single points in four functionals, in PySCF, 2 runs (5 to 13 atoms): 37 to 245 s each on 4 vCPUs (AMD EPYC).", "search for a reaction's path, with the learned potential OrbMol-v2, 2 runs (28 atoms): 1,160 to 1,263 s each on 16 vCPUs (AMD EPYC).", "ωB97X-D3(BJ) saddle search and vibrations, and single points in four functionals, in PySCF (28 atoms): 3,463 s on 16 vCPUs (AMD EPYC).", "ωB97X-D3(BJ) relaxation of a complex, its vibrations, and single points in four functionals, in PySCF (28 atoms): 3,493 s on 16 vCPUs (AMD EPYC).", "CCSD(T) in a triple-zeta basis, and MP2 in that and a quadruple-zeta one, in PySCF (15 atoms): 2,307 s on 16 vCPUs (AMD EPYC).", "CCSD(T) in a triple-zeta basis, and MP2 in that and a quadruple-zeta one, in PySCF (13 atoms): 349 s on 8 vCPUs (AMD EPYC).", "CCSD(T) in a triple-zeta basis, and MP2 in that and a quadruple-zeta one, in PySCF (23 atoms): 9,245 s on 32 vCPUs (AMD EPYC).", "CCSD(T) in a triple-zeta basis, and MP2 in that and a quadruple-zeta one, in PySCF (5 atoms): 24 s on 4 vCPUs (AMD EPYC)."]}